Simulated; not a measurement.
{"material": "R-3m Sb(0001) on F-43m InAs(111)A", "family": "metals on semiconductors and insulators", "design": {"substrate": "InAs", "film": "Sb", "fit": 1}, "method": "One abrupt interface between two stoichiometric slabs in vacuum, at 0 K, with the film strained to the substrate. Indices are on the axes of each space group's standard setting. Each crystal was relaxed beforehand in r²SCAN+rVV10 in VASP. The learned potential PET-MAD ranked its faces and endings, and with D3 chose the arrangement, and but for magnetic metals and some other magnets set the film's thinning and inner displacements and each slab's far face, which DFT holds as they are. r²SCAN+rVV10 in our DFT code (PAW, 480 eV, dipole correction) relaxed up to 6 Å on each side of the interface, and the same atoms of each slab alone, for up to three pairs of endings. The values are those of the pair with the highest work of separation less the cost of its two cuts, which is the potential's less what the bare slabs gain in DFT. Band edges are those of the unstrained bulk crystals in HSE06, plus any spin–orbit shift from r²SCAN in VASP, lined up by the atoms' potentials in each slab's middle, and followed to the interface along any field there.", "check_against_measurements": {"summary": "The barriers were compared with published measurements on 249 pairs, whatever face was measured and with a pair's two barriers related by its measured gap, and were 0.45 eV off for electrons and 0.53 for holes (root mean square), with the largest misses on wide gaps. Their differences between two substrates under one metal beat predicting none, though for electrons only narrowly without the gaps of over 5 eV, but those between two metals on one substrate didn't: they were 0.44 eV off against 0.38, though 70% of those measured at 0.2 eV or more had the right sign. The works were compared with those of 62 pairs, mostly from liquid drops on ceramics or glass and then raised by 28% (the median by which the solid metals' calculated surface energies exceed their liquids' measured surface tensions), and were 0.76 J/m² too high on average, most of all on nitrides, SiC and diamond, and their differences were worse than predicting none (1.04 against 0.54 J/m²). The dipole is unchecked. Where two metals' barriers were calculated to differ by 0.65 eV or more, the measured difference was typically a third of that, so a ranking of metals is the calculation's, and may not hold in real contacts. The 25 electron barriers that were calculated at 0.6 eV or less, with 1.5 eV or more for holes, were 0.5 eV too low on average. About a fifth of the library was added after this comparison: most of its magnets, ordered alloys and semimetals, every crystal of over 24 atoms, and those with Pr, Nd or a noble gas. Eleven electron barriers with those metals, seven of them Cr's, were then 0.77 eV off, or 0.43 without Cr on BN, which was 2.2 eV too low. Three more were stopped unfinished.", "properties": {"electron barrier": {"bar": "missed, with an error in a change of substrate of 0.63 eV, against a bar of 0.40 and 1.31 for predicting no change", "least_change_taken_as_resolved": "0.65 eV"}, "hole barrier": {"bar": "missed, with an error in a change of substrate of 0.80 eV, against a bar of 0.40 and 1.71 for predicting no change", "least_change_taken_as_resolved": "0.8 eV"}}, "failed": {"a barrier's change between two metals on one substrate": "an error of 0.44 eV, against a bar of 0.40 and 0.38 for predicting no change", "work of separation": "an error in a change of 1.04 J/m², against a bar of 0.45 and 0.54 for predicting no change"}}, "known_limit": "Against measurements of liquid metals on crystals with a gap, this method's works of separation did worse than predicting no change. They are those of ideal, clean faces, and can be many times the measured ones, above all on diamond, SiC and nitrides. Our DFT code often warns that a k-mesh, which is shifted off Γ, lacks the crystal's symmetry. For 107 bulk crystals with that warning, the HSE06 gaps were within 0.1 eV of VASP's. Its effect on the slabs is untested.", "warnings": ["Nothing tests how far the two crystals would react in time, or whether this interface could be grown. Other faces, endings or oxygen contents can give very different values."], "caution": "Some of these results are doubtful; see the notes after them.", "substrate": {"formula": "InAs", "space_group": "F-43m", "lattice_lengths_A": [6.088, 6.088, 6.088], "face": "(111)A", "cells_in_the_ending": 4, "outer_planes_before_relaxing": "In₃, As₄ at 0.9 Å", "on_the_relaxed_bare_face": "each element's outermost atom lies at a depth of 0.0 Å for In and 0.1 Å for As", "hse06_gap_eV": 0.29, "r2scan_rvv10_gap_without_spin_orbit_coupling_eV": 0.12, "spin_orbit_coupling_included": true, "bare_ionisation_energy_eV": 4.5, "bare_electron_affinity_eV": 4.21}, "film": {"formula": "Sb", "space_group": "R-3m", "lattice_lengths_A": [4.33, 4.33, 11.337], "face": "(0001)", "cells_in_the_ending": 1, "outer_planes_before_relaxing": "Sb, Sb at 1.5 Å", "note": "The lattice lengths are the unstrained crystal's, and the bare levels the strained film's.", "bare_work_function_eV": 4.2}, "fit": "4 cells of Sb(0001) on 4 of InAs(111)A, with [2-1-10] along [10-1], in 64.2 Å² and 88 atoms; the film is strained by −0.6% and −0.6% in the plane and +0.8% along its normal", "values": {"electron_barrier_eV": 0.07, "hole_barrier_eV": 0.22, "work_of_separation_J_per_m2": 0.5, "shortest_distance_across_A": 2.99, "interface_dipole_eV": -0.07}, "standard_errors": {"electron_barrier_eV": 0.2, "hole_barrier_eV": 0.2, "interface_dipole_eV": 0.2}, "definitions": {"electron_barrier_eV": "The substrate's conduction edge less the Fermi level.", "hole_barrier_eV": "The Fermi level less the substrate's valence edge.", "work_of_separation_J_per_m2": "The energy to part the interface into two relaxed slabs, with the film still strained.", "shortest_distance_across_A": "The shortest distance between an atom of the substrate and one of the film.", "interface_dipole_eV": "How far joining raises the film's levels against the substrate's, from where a common vacuum level puts them.", "standard_errors": "Rough allowances for tied endings, a field in a slab, charge in r²SCAN's bands or a semimetal's gap on the k-mesh. They aren't statistical, and leave out the method's own error."}, "search": ["the learned potential PET-MAD, with D3's dispersion, relaxed 32 placings of 2 pairs of endings, and has a work of separation of 0.58 J/m² for this one", "InAs(111)A is made neutral by a partly filled outer plane, and ends, before relaxing and in 4 cells of its face, in In₃, As₄ at 0.9 Å", "Sb ends, before relaxing and in one cell of its face, in Sb, Sb at 1.5 Å"], "other_endings": ["in the same DFT with InAs ending in As, In₄ at 2.6 Å, which ranks 0.16 J/m² behind: electron barrier −0.45 eV, hole barrier 0.74 eV, dipole −0.28 eV and work of separation 0.49 J/m², with a bare ionisation energy of 5.22 eV for InAs and Sb–As nearest across (its joined cell's furthest atom, of As, moved 1.40 Å; less sure, for charge in r²SCAN's own bands, a negative barrier, a rearranged joined cell and a rearranged bare slab)"], "bonding": "shortest distance across 2.99 Å (Sb–In, the film's atom first); contacts within 1.17 times their covalent radii and 0.7 Å of both atoms' shortest: Sb–In 4.7 per nm² at 2.99–3.00 Å", "structure": {"cell_A": [[8.609, 0.0, 0.0], [-4.305, 7.456, 0.0], [0.0, 0.0, 51.84]], "symbols": "In As As As As In In In In As As As As In In In In As As As As In In In In As As As As In In In In As As As As In In In In As As As As In In In In As As As As In In In Sb Sb Sb Sb Sb Sb Sb Sb Sb Sb Sb Sb Sb Sb Sb Sb Sb Sb Sb Sb Sb Sb Sb Sb Sb Sb Sb Sb Sb Sb Sb Sb", "substrate_atoms": 56, "positions_from_the_learned_potential_A": [[0.0, 7.45, 6.58], [2.04, 6.27, 8.09], [4.3, 2.35, 8.09], [-2.03, 6.27, 8.09], [-0.0, 2.48, 7.61], [0.0, 0.14, 8.79], [-2.02, 3.65, 8.78], [0.01, 7.45, 9.43], [2.02, 3.65, 8.79], [4.31, 7.45, 11.49], [6.46, 3.73, 11.49], [4.3, 0.0, 11.92], [2.16, 3.73, 11.49], [2.15, 1.24, 12.44], [-0.0, 4.97, 12.44], [6.46, 1.24, 12.44], [4.3, 4.97, 12.44], [2.15, 1.24, 15.08], [-0.0, 4.97, 15.08], [6.46, 1.24, 15.08], [4.3, 4.97, 15.08], [4.3, 2.49, 15.96], [2.15, 6.21, 15.96], [0.0, 2.49, 15.96], [-2.15, 6.21, 15.96], [4.3, 2.49, 18.6], [2.15, 6.21, 18.6], [0.0, 2.49, 18.6], [-2.15, 6.21, 18.6], [-2.15, 3.73, 19.47], [4.3, 7.46, 19.47], [2.15, 3.73, 19.47], [-0.0, 7.46, 19.47], [-2.15, 3.73, 22.11], [4.3, 7.46, 22.11], [2.15, 3.73, 22.11], [-0.0, 7.46, 22.11], [0.0, 4.97, 22.99], [2.15, 1.24, 22.99], [4.3, 4.97, 22.99], [6.46, 1.24, 22.99], [-0.01, 4.97, 25.65], [2.14, 1.24, 25.6], [4.3, 4.98, 25.61], [6.46, 1.24, 25.61], [2.16, 6.22, 26.53], [4.3, 2.49, 26.42], [-2.18, 6.23, 26.53], [-0.01, 2.47, 26.52], [2.41, 6.37, 29.18], [4.29, 2.48, 29.07], [-2.45, 6.37, 29.17], [-0.01, 2.15, 29.17], [-2.02, 3.8, 29.42], [-0.02, 7.29, 29.42], [2.0, 3.8, 29.41], [4.28, 4.97, 45.26], [6.43, 3.73, 43.75], [-2.17, 6.21, 41.41], [-0.02, 4.96, 39.91], [6.44, 3.72, 37.63], [-2.18, 6.21, 36.13], [4.29, 5.09, 33.71], [6.44, 3.72, 32.39], [2.13, 1.24, 45.26], [-0.02, 7.45, 43.75], [4.28, 2.48, 41.41], [6.44, 1.24, 39.91], [-0.02, 7.45, 37.63], [4.29, 2.48, 36.1], [2.02, 1.17, 33.71], [-0.02, 7.45, 32.39], [-0.02, 4.97, 45.26], [2.13, 3.73, 43.75], [2.13, 6.21, 41.41], [4.28, 4.96, 39.91], [2.13, 3.72, 37.63], [2.14, 6.21, 36.13], [-0.02, 4.97, 33.84], [2.14, 3.72, 32.39], [6.43, 1.24, 45.26], [4.28, 7.45, 43.75], [-0.02, 2.48, 41.41], [2.13, 1.24, 39.91], [4.28, 7.45, 37.63], [-0.02, 2.48, 36.13], [6.55, 1.17, 33.71], [4.28, 7.45, 31.87]], "relaxed_positions_A": [[0.0, 7.45, 6.58], [2.04, 6.27, 8.09], [4.3, 2.35, 8.09], [-2.03, 6.27, 8.09], [-0.0, 2.48, 7.61], [0.0, 0.14, 8.79], [-2.02, 3.65, 8.78], [0.01, 7.45, 9.43], [2.02, 3.65, 8.79], [4.31, 7.45, 11.49], [6.46, 3.73, 11.49], [4.3, 0.0, 11.92], [2.16, 3.73, 11.49], [2.15, 1.24, 12.44], [0.0, 4.97, 12.44], [6.46, 1.24, 12.44], [4.3, 4.97, 12.44], [2.15, 1.24, 15.08], [0.0, 4.97, 15.08], [6.46, 1.24, 15.08], [4.3, 4.97, 15.08], [4.3, 2.49, 15.96], [2.15, 6.21, 15.96], [0.0, 2.49, 15.96], [-2.15, 6.21, 15.96], [4.3, 2.49, 18.6], [2.15, 6.21, 18.6], [0.0, 2.49, 18.6], [-2.15, 6.21, 18.6], [-2.15, 3.73, 19.47], [4.3, 7.46, 19.47], [2.15, 3.73, 19.47], [0.0, 7.46, 19.47], [-2.15, 3.73, 22.11], [4.3, 7.46, 22.11], [2.15, 3.73, 22.11], [0.0, 7.46, 22.11], [0.0, 4.97, 22.99], [2.15, 1.24, 22.99], [4.3, 4.97, 22.99], [6.46, 1.24, 22.99], [-0.01, 4.97, 25.65], [2.14, 1.24, 25.61], [4.29, 4.97, 25.61], [6.45, 1.24, 25.61], [2.16, 6.22, 26.53], [4.3, 2.48, 26.46], [-2.19, 6.23, 26.53], [-0.01, 2.46, 26.53], [2.42, 6.36, 29.19], [4.3, 2.48, 29.11], [-2.48, 6.39, 29.19], [-0.0, 2.15, 29.18], [-2.01, 3.82, 29.41], [-0.02, 7.27, 29.41], [1.99, 3.81, 29.41], [4.25, 4.99, 45.27], [6.4, 3.75, 43.76], [-2.2, 6.23, 41.42], [-0.05, 4.98, 39.92], [6.41, 3.74, 37.64], [-2.19, 6.22, 36.12], [4.29, 5.09, 33.76], [6.44, 3.71, 32.4], [2.1, 1.26, 45.27], [-0.05, 7.47, 43.76], [4.25, 2.51, 41.42], [6.41, 1.26, 39.92], [-0.05, 7.47, 37.64], [4.27, 2.49, 36.09], [2.02, 1.17, 33.76], [-0.01, 7.46, 32.4], [-0.05, 4.99, 45.27], [2.1, 3.75, 43.76], [2.1, 6.23, 41.42], [4.25, 4.98, 39.92], [2.1, 3.74, 37.64], [2.12, 6.21, 36.13], [-0.02, 4.97, 33.89], [2.14, 3.72, 32.4], [6.4, 1.26, 45.27], [4.25, 7.47, 43.76], [-0.05, 2.51, 41.42], [2.1, 1.26, 39.92], [4.25, 7.47, 37.64], [-0.03, 2.49, 36.13], [6.54, 1.18, 33.77], [4.29, 7.45, 31.93]], "largest_force_eV_per_A": 0.042}, "notes_on_the_results": {"warnings": ["InAs's bare levels, and so the dipole, are those of its partly filled plane, and may be far from a real surface's. So may the line-up, where the crystals hardly bond.", "r²SCAN all but closes InAs's gap, so its edges are less sure.", "The Fermi level has reached r²SCAN's own conduction band, whose carriers hold it back, so the barriers are less sure. The edges are read just behind the relaxed atoms.", "Sb has few states at its Fermi level, which its faces, strain or doping can therefore move, and it's calculated without spin–orbit coupling."]}, "run_times": ["structure search with the learned potential PET-MAD and D3 (88 atoms): 217 s on 16 vCPUs (AMD EPYC).", "r²SCAN+rVV10 potentials and edges of a bulk crystal in our DFT code (2 atoms): 4 s on 16 vCPUs (AMD EPYC).", "HSE06 band edges of a bulk crystal in our DFT code (2 atoms): 6 s on 16 vCPUs (AMD EPYC).", "r²SCAN+rVV10 relaxation of a slab in our DFT code, 5 runs (32 to 88 atoms): 69 to 298 s each on 16 vCPUs (Intel Xeon).", "r²SCAN+rVV10 single point of a slab in our DFT code, 2 runs (88 atoms): 375 to 577 s each on 60 vCPUs (AMD EPYC, Intel Xeon).", "r²SCAN+rVV10 single point of a slab in our DFT code, 3 runs (32 to 56 atoms): 102 to 642 s each on 16 vCPUs (AMD EPYC, Intel Xeon)."]}